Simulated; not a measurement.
{"formula": "HfTaMn4", "space_group": "P-3m1", "property": "altermagnetism and spin splitting", "method": {"name": "r²SCAN", "program": "dft", "known_error": "Its classing of a given order agreed with a second analysis for all 137 antiferromagnets in our tests, so it is as sure as the calculated order and structure."}, "notes": ["The values leave out spin–orbit coupling.", "The remaining notes are on the crystal's structure and ground state.", "A non-collinear magnetic order, of which none was calculated, may be lower.", "r²SCAN can give a metal moments that are too large, or that the real one lacks, and can choose the wrong order.", "r²SCAN's large moments on Mn made several metals' volumes over 5% too large in our tests."], "caution": "The crystal's structure or ground state is in some doubt; see the notes after the results.", "structure": {"cell": {"a": 5.056, "c": 8.13}, "sites": [["Hf", "2d", "1/3", "2/3", 0.0716], ["Ta", "2d", "1/3", "2/3", 0.4356], ["Mn", "1a", 0, 0, 0], ["Mn", "1b", 0, 0, 0.5], ["Mn", "6i", 0.1713, 0.8287, 0.7451]], "relaxed_in": "r²SCAN", "starting_structure": "a guess, made by putting other elements into another crystal's structure, and relaxing or resizing it with learned potentials"}, "values": {"is_altermagnet": false, "largest_spin_moment_within_a_sphere_μB": 3.02}, "ground_state": {"method": "r²SCAN", "program": "dft", "energy_above_hull_meV_per_atom": 7, "magnetic_order": "antiferromagnetic"}, "notes_on_the_results": {"notes": ["In the calculated order, spins are opposed in 2/3 of the Mn3–Mn3 pairs at 2.46 Å and in all of the Mn2–Mn3 pairs at 2.49 Å. An element's sites are numbered as they come in the structure. The real crystal's pattern can be another.", "It isn't an altermagnet, since a translation takes one spin's atoms to the other's, which makes the two spins' bands the same at every k-point. None of the orders that were searched is one.", "The remaining notes are on the crystal's structure and ground state.", "In its magnetic order, a distortion strains the crystal by up to 1.3% and shifts atoms by up to 0.08 Å, which is averaged out in the structure that is given."]}}